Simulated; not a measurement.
{"formula": "Ba2PN3", "space_group": "P-1", "property": "orbital make-up of the electronic states", "method": {"name": "r²SCAN, with Löwdin's projections of the states", "program": "our DFT code", "known_error": "In our tests on 61 crystals, our DFT code and VASP agreed within 0.05 eV on a centre and 1 point on a share nine times in ten, but another choice of orbitals often changes a share by 10 to 60% of itself, and typically moves a centre by 0.1 eV, or by 0.3 for an early metal's d and 0.7 for a metal's p."}, "notes": ["Our DFT code projects the states on free atoms' orbitals, made orthogonal by Löwdin's method, and our own script averages over energy, so counts and shares are approximate.", "A shell's centre is the mean energy of the middle 80% of its filled states, over all its element's atoms, and its marks are the means around their 10% and 90% points. Its count includes its share of the bonds, so a formally empty shell has one too.", "What a shell has below the lowest energy that is counted, as in the 2s bands of N, O and F, is left out, so its count can be short.", "Energies are from the valence-band top, and states are counted down to −12 eV, or −17 for Ba 5p. A shell may have gaps between its marks, so its centre is a mean and needn't be a level. Weight in a distant band can pull a mark far out, and the centre too.", "The shares of the highest filled and the lowest empty state are means over any states that are degenerate with them. Those within 0.3 eV can differ, since a flatter band nearby can outweigh that state.", "The rest of the states lies in shells that aren't named, such as most elements' outer s, or in no orbital, as between the atoms. Most metals' empty p shells aren't projected on, so their neighbours' counts and shares take in part of that weight.", "The empty d shell of Ba is projected on for the shares, and not for the counts.", "The d shell of Ba is wide enough to take in part of the neighbours' states, so its weight in the filled states can be too high.", "These states are calculated without spin–orbit coupling, which would split Ba 5p.", "The remaining notes are on the crystal's structure and ground state.", "The gap in r²SCAN is typically 20 to 30% too narrow, by our tests."], "values": {"filled_shells": {"Ba 5p": {"electrons_per_atom": 5.9, "centre_eV": -12.28, "lower_mark_eV": -13.3, "upper_mark_eV": -11.3}, "P 3p": {"electrons_per_atom": 1.3, "centre_eV": -4.87, "lower_mark_eV": -6.9, "upper_mark_eV": -2.7}, "N 2p": {"electrons_per_atom": 4.5, "centre_eV": -2.27, "lower_mark_eV": -5.8, "upper_mark_eV": -0.4}}, "shares_within_0.3_eV_of_the_valence_band_top_percent": {"N 2p": 87, "Ba 5d": 9, "the rest": 4}, "shares_within_0.3_eV_of_the_conduction_band_bottom_percent": {"Ba 5d": 85, "N 2p": 6, "P 3p": 2, "the rest": 7}, "shares_of_the_highest_filled_state_percent": {"N 2p": 94, "Ba 5d": 3, "the rest": 3}, "shares_of_the_lowest_empty_state_percent": {"Ba 5d": 90, "N 2p": 3, "P 3p": 1, "the rest": 6}}, "structure": {"cell": {"a": 5.942, "b": 6.208, "c": 6.973, "alpha": 72.72, "beta": 66.41, "gamma": 62.31}, "sites": [["Ba", "2i", 0.0752, 0.1921, 0.1602], ["Ba", "2i", 0.3289, 0.5605, 0.3028], ["P", "2i", 0.3744, 0.0552, 0.6797], ["N", "2i", 0.1817, 0.3365, 0.7266], ["N", "2i", 0.3166, 0.9616, 0.4979], ["N", "2i", 0.3914, 0.8489, 0.887]], "relaxed_in": "r²SCAN", "starting_structure": "a guess, made by putting other elements into another crystal's structure, and relaxing or resizing it with learned potentials"}, "ground_state": {"method": "r²SCAN", "program": "our DFT code", "energy_above_hull_meV_per_atom": 0, "magnetic_order": "none"}, "notes_on_the_results": {"notes": ["The highest energy at which Ba 5p holds most of the states is −11.45 eV, and the next band begins 3.45 eV above that."]}, "run_times": {"this_property": ["Our DFT code, r²SCAN single point with density of states, 2 runs (12 atoms, 100 k-points, 990-point k-mesh for the density of states): 39 to 40 s each on 16 vCPUs (AMD EPYC).", "Of these, the runs added for the analysis of the shells (methods run: r²SCAN) used 10 vCPU-minutes.", "Of these, the runs added for the analysis of the band edges (methods run: r²SCAN) used 11 vCPU-minutes.", "A calculation may also rest on runs that weren't added for it."]}}